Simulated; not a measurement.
{"material": "P4₂/mnm PbO₂(110) on Fm-3m Cs₂ZrCl₆(110)", "family": "junctions of semiconductors and insulators", "design": {"substrate": "Cs2ZrCl6", "film": "PbO2", "fit": 1}, "method": "Our DFT code. r²SCAN+rVV10 with PAW at 480 eV and a dipole correction, on two stoichiometric slabs that meet at one interface, in vacuum. A metal's slab is about 12 Å thick, and another's about 18 to 22 Å, or less in the densest crystals. The learned potential PET-MAD, with D3, thins the strained film, relaxes each slab's far face, and searches the placings of a few stored endings. It moves a magnetic metal, and some other magnets, only as a whole, and those thin as a usual metal does. For up to three pairs of endings, DFT then relaxes up to 6 Å on each side of the interface, with the rest of the film rigid, and the same atoms of each slab alone. The values are those of the pair with the highest work of separation less the cost of its two cuts, which is the potential's less what the bare slabs gain in DFT. Band edges are the unstrained bulk crystals' in HSE06, plus spin–orbit shifts from r²SCAN in VASP where an element is as heavy as Cu (in a magnet, only with Se, Br, Te or I). They are lined up by the atoms' potentials in each slab's middle, and followed to the interface along any field there. Where a metal's carriers enter r²SCAN's own bands, they are read just behind the relaxed atoms. The crystals were relaxed once beforehand in VASP's r²SCAN+rVV10, and PET-MAD ranked their faces.", "check_against_measurements": {"summary": "The valence offsets were compared with published measurements on 103 pairs, whatever face was measured, and the conduction offsets on 40, many of them derived from measured gaps. They were 0.91 and 0.93 eV off (root mean square). Half of the valence offsets were within 0.38 eV, but 19 missed by over 1 eV, and the worst by 3.9 eV. Sorted afterwards, those with a face that is said to be made neutral by a partly filled plane, or with a warning of a field, did no better than predicting no change, and those with a gap of over 6 eV were about 1.2 eV off. The work and the dipole are unchecked. About a fifth of the library was added after this comparison: most of its magnets, ordered alloys and semimetals, every crystal of over 24 atoms, and those with Pr, Nd or a noble gas.", "properties": {"valence offset": {"bar": "missed, with a mean error in a change of 0.92 eV, against a bar of 0.35 and 1.76 for predicting no change", "least_change_taken_as_resolved": "0.95 eV"}, "conduction offset": {"bar": "missed, with a mean error in a change of 0.70 eV, against a bar of 0.35 and 1.42 for predicting no change", "least_change_taken_as_resolved": "0.95 eV"}}}, "known_limit": "Our DFT code often warns that a k-mesh, which is shifted off Γ, lacks the crystal's symmetry. For 107 bulk crystals with that warning, the HSE06 gaps were within 0.1 eV of VASP's. Its effect on the slabs is untested.", "no_result": "PbO₂ has no gap in HSE06 with spin–orbit coupling.", "run_times": ["r²SCAN+rVV10 potentials and edges of a bulk crystal in our DFT code, 2 runs (6 to 9 atoms): 8 to 19 s each on 16 vCPUs (AMD EPYC, Intel Xeon).", "HSE06 band edges of a bulk crystal in our DFT code, 2 runs (6 to 9 atoms): 9 to 10 s each on 16 vCPUs (AMD EPYC).", "structure search with the learned potential PET-MAD and D3 (171 atoms): 488 s on 16 vCPUs (AMD EPYC)."]}